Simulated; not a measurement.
{"material": "Cmc2₁ Si₂N₂O(110) on Pm-3m Ca₃PN(110)", "family": "junctions of semiconductors and insulators", "design": {"substrate": "Ca3PN", "film": "Si2N2O", "fit": 1}, "method": "One abrupt interface between two stoichiometric slabs in vacuum, at 0 K, with the film strained to the substrate. Each crystal was relaxed beforehand in r²SCAN+rVV10 in VASP. The learned potential PET-MAD ranked its faces and endings, and with D3 chose the arrangement, and but for a ferromagnet set the film's thinning and inner displacements and each slab's far face, which DFT holds as they are. r²SCAN+rVV10 in our DFT code (PAW, 480 eV, dipole correction) relaxed up to 6 Å on each side of the interface, and the same atoms of each slab alone, for up to three pairs of endings. The values are those of the pair with the highest work of separation less what its two cuts cost in the potential. Band edges are those of the unstrained bulk crystals in HSE06, plus any spin–orbit shift from r²SCAN in VASP, lined up by the atoms' potentials in each slab's middle, and followed to the interface along any field there.", "check_against_measurements": {"summary": "The valence offsets were compared with published measurements on 103 pairs, whatever face was measured, and the conduction offsets on 40, many of them derived from measured gaps. They were 0.91 and 0.93 eV off (root mean square). Half of the valence offsets were within 0.38 eV, but 19 missed by over 1 eV, and the worst by 3.9 eV. Sorted afterwards, those with a face that is said to be made neutral by a partly filled plane, or with a warning of a field, did no better than predicting no change, and those with a gap of over 6 eV were about 1.2 eV off. The work and the dipole are unchecked. About a fifth of the library was added after this comparison: most of its magnets, ordered alloys and semimetals, every crystal of over 24 atoms, and those with Pr, Nd or a noble gas.", "properties": {"valence offset": {"bar": "missed, with a mean error in a change of 0.92 eV, against a bar of 0.35 and 1.76 for predicting no change", "least_change_taken_as_resolved": "0.95 eV"}, "conduction offset": {"bar": "missed, with a mean error in a change of 0.70 eV, against a bar of 0.35 and 1.42 for predicting no change", "least_change_taken_as_resolved": "0.95 eV"}}}, "warnings": ["Nothing tests whether the two crystals would react, or whether this interface could be grown. Other faces, endings or oxygen contents can give very different values."], "caution": "Some of these results are doubtful; see the notes after them.", "substrate": {"formula": "Ca3PN", "space_group": "Pm-3m", "lattice_lengths_A": [4.697, 4.697, 4.697], "face": "(110)", "cells_in_the_ending": 1, "outer_planes_before_relaxing": "Ca, CaPN at 1.7 Å", "hse06_gap_eV": 1.62, "spin_orbit_coupling_included": false, "bare_ionisation_energy_eV": 2.2, "bare_electron_affinity_eV": 0.58}, "film": {"formula": "Si2N2O", "space_group": "Cmc2_1", "lattice_lengths_A": [8.874, 5.489, 4.849], "face": "(110)", "cells_in_the_ending": 1, "outer_planes_before_relaxing": "SiN, O at 0.6 Å, N at 1.2 Å, Si₂ at 1.6 Å", "hse06_gap_eV": 6.65, "spin_orbit_coupling_included": false, "bare_ionisation_energy_eV": 7.58, "bare_electron_affinity_eV": 0.93}, "fit": "4 cells of Si₂N₂O(110) on 3 of Ca₃PN(110), with [001] along [001], in 93.6 Å² and 265 atoms; the film is strained by −3.1% and −4.5% in the plane and +2.0% along its normal", "values": {"valence_offset_eV": -2.92, "conduction_offset_eV": 2.12, "work_of_separation_J_per_m2": 2.63, "shortest_distance_across_A": 1.67, "interface_dipole_eV": 2.46, "alignment": "straddling (type I), with the lower conduction edge in Ca₃PN and the higher valence edge in Ca₃PN"}, "standard_errors": {}, "definitions": {"valence_offset_eV": "The film's valence edge less the substrate's.", "conduction_offset_eV": "The film's conduction edge less the substrate's.", "work_of_separation_J_per_m2": "The energy to part the interface into two relaxed slabs, with the film still strained.", "shortest_distance_across_A": "The shortest distance between an atom of the substrate and one of the film.", "interface_dipole_eV": "How far joining raises the film's levels against the substrate's, from where a common vacuum level puts them."}, "search": ["the learned potential PET-MAD, with D3's dispersion, relaxed 32 placings, and has a work of separation of 2.67 J/m² for this one", "Ca₃PN ends, before relaxing and in one cell of its face, in Ca, CaPN at 1.7 Å", "Si₂N₂O ends, before relaxing and in one cell of its face, in SiN, O at 0.6 Å, N at 1.2 Å, Si₂ at 1.6 Å"], "other_endings": [], "bonding": "shortest distance across 1.67 Å (Si–N, the film's atom first); contacts within 1.17 times their covalent radii and 0.7 Å of both atoms' shortest: Si–N 2.1 per nm² at 1.67–1.72 Å, Si–P 2.1 per nm² at 2.22 Å, N–Ca 13.9 per nm² at 2.30–2.86 Å, O–Ca 5.3 per nm² at 2.30–2.76 Å, Si–Ca 3.2 per nm² at 2.88–2.93 Å", "structure": {"cell_A": [[4.697, 0.0, 0.0], [0.0, 19.929, 0.0], [0.0, 0.0, 53.76]], "symbols": "Ca Ca P N Ca Ca Ca P N Ca Ca Ca P N Ca Ca Ca P N Ca Ca Ca P N Ca Ca Ca P N Ca Ca Ca P N Ca Ca Ca P N Ca Ca Ca P N Ca Ca Ca P N Ca Ca Ca P N Ca Ca Ca P N Ca Ca Ca P N Ca Ca Ca P N Ca Ca Ca P N Ca Ca Ca P N Ca Ca Ca P N Ca Ca Ca P N Ca Ca Ca P N Ca Ca Ca P N Ca Ca Ca P N Ca N Si O N Si Si N O Si N N Si O N Si Si N O Si N N Si O N Si Si N O Si N N Si O N Si Si N O Si N N Si O N Si Si N O Si N N Si O N Si Si N O Si N N Si O N Si Si N O Si N N Si O N Si Si N O Si N N Si O N Si Si N O Si N N Si O N Si Si N O Si N N Si O N Si Si N O Si N N Si O N Si Si N O Si N N Si O N Si Si N O Si N N Si O N Si Si N O Si N N Si O N Si Si N O Si N N Si O N Si Si N O Si N", "substrate_atoms": 105, "positions_from_the_learned_potential_A": [[2.34, 5.43, 6.55], [4.69, 3.08, 7.59], [4.69, 19.81, 7.9], [2.34, 3.47, 7.61], [2.35, 1.42, 9.08], [2.35, 4.7, 9.58], [4.7, 0.04, 10.98], [4.69, 3.27, 11.04], [2.35, 19.91, 10.97], [2.35, 4.98, 12.62], [2.35, 1.66, 12.62], [0.0, 3.32, 14.28], [0.0, 0.0, 14.28], [2.35, 3.32, 14.28], [2.35, 1.66, 15.94], [2.35, 4.98, 15.94], [0.0, 0.0, 17.61], [0.0, 3.32, 17.61], [2.35, 0.0, 17.61], [2.35, 4.98, 19.27], [2.35, 1.66, 19.27], [0.0, 3.32, 20.93], [0.0, 0.0, 20.93], [2.35, 3.32, 20.93], [2.35, 1.66, 22.59], [2.35, 4.98, 22.59], [0.04, 0.01, 23.96], [0.05, 3.31, 23.94], [2.39, 19.88, 24.3], [3.11, 5.31, 26.07], [3.08, 1.46, 26.07], [0.76, 3.4, 26.84], [0.96, 0.34, 27.67], [3.08, 3.37, 27.15], [3.25, 3.49, 29.3], [2.34, 12.08, 6.55], [4.69, 9.73, 7.59], [4.69, 6.52, 7.9], [2.34, 10.11, 7.61], [2.35, 8.06, 9.08], [2.35, 11.34, 9.58], [4.7, 6.69, 10.98], [4.69, 9.92, 11.04], [2.35, 6.62, 10.97], [2.35, 11.63, 12.62], [2.35, 8.3, 12.62], [0.0, 9.96, 14.28], [0.0, 6.64, 14.28], [2.35, 9.96, 14.28], [2.35, 8.3, 15.94], [2.35, 11.63, 15.94], [0.0, 6.64, 17.61], [0.0, 9.96, 17.61], [2.35, 6.64, 17.61], [2.35, 11.63, 19.27], [2.35, 8.3, 19.27], [0.0, 9.96, 20.93], [0.0, 6.64, 20.93], [2.35, 9.96, 20.93], [2.35, 8.3, 22.59], [2.35, 11.63, 22.59], [0.1, 6.74, 24.02], [0.05, 9.86, 24.06], [2.46, 6.77, 24.28], [1.86, 11.74, 26.29], [2.15, 8.57, 25.82], [3.26, 8.62, 29.04], [1.01, 6.49, 27.43], [1.8, 10.36, 28.11], [3.6, 12.95, 29.28], [2.34, 18.72, 6.55], [4.69, 16.37, 7.59], [4.69, 13.17, 7.9], [2.34, 16.76, 7.61], [2.35, 14.71, 9.08], [2.35, 17.98, 9.58], [4.7, 13.33, 10.98], [4.69, 16.56, 11.04], [2.35, 13.27, 10.97], [2.35, 18.27, 12.62], [2.35, 14.95, 12.62], [0.0, 16.61, 14.28], [0.0, 13.29, 14.28], [2.35, 16.61, 14.28], [2.35, 14.95, 15.94], [2.35, 18.27, 15.94], [0.0, 13.29, 17.61], [0.0, 16.61, 17.61], [2.35, 13.29, 17.61], [2.35, 18.27, 19.27], [2.35, 14.95, 19.27], [0.0, 16.61, 20.93], [0.0, 13.29, 20.93], [2.35, 16.61, 20.93], [2.35, 14.95, 22.59], [2.35, 18.27, 22.59], [4.51, 13.05, 24.08], [4.58, 16.81, 24.25], [2.13, 13.29, 24.13], [1.95, 18.18, 25.9], [1.91, 14.82, 25.79], [4.15, 16.1, 27.44], [4.3, 13.46, 26.76], [1.82, 16.61, 27.91], [3.18, 18.79, 29.11], [1.7, 10.05, 47.21], [3.22, 9.71, 46.84], [3.85, 8.25, 46.74], [4.11, 10.78, 45.93], [1.1, 10.63, 45.76], [3.42, 7.28, 45.48], [1.75, 12.14, 45.24], [1.39, 9.69, 44.44], [1.07, 8.16, 44.03], [4.1, 7.82, 44.0], [1.75, 7.86, 42.48], [3.42, 7.54, 42.45], [3.76, 11.02, 41.96], [4.11, 8.54, 41.26], [1.07, 8.37, 40.99], [3.42, 10.01, 40.75], [1.76, 9.84, 40.48], [1.41, 7.36, 39.77], [1.07, 10.85, 39.28], [4.1, 10.52, 39.25], [1.75, 10.61, 37.73], [3.42, 10.29, 37.7], [3.76, 8.79, 37.2], [4.11, 11.3, 36.5], [1.07, 11.12, 36.23], [3.42, 7.79, 35.99], [1.76, 7.61, 35.72], [1.41, 10.12, 35.01], [1.07, 8.62, 34.55], [4.11, 8.3, 34.52], [1.76, 8.27, 33.03], [3.41, 7.91, 33.03], [3.79, 11.43, 32.57], [4.13, 8.85, 31.78], [1.11, 8.75, 31.54], [3.52, 10.41, 31.33], [1.87, 10.16, 31.0], [1.43, 7.73, 30.28], [1.17, 10.88, 29.56], [4.21, 10.77, 29.86], [1.7, 5.07, 47.21], [3.22, 4.73, 46.84], [3.85, 3.27, 46.74], [4.11, 5.8, 45.93], [1.1, 5.65, 45.76], [3.42, 2.3, 45.48], [1.75, 7.16, 45.24], [1.39, 4.71, 44.44], [1.07, 3.18, 44.03], [4.1, 2.83, 44.0], [1.75, 2.87, 42.48], [3.42, 2.55, 42.45], [3.76, 6.04, 41.96], [4.11, 3.56, 41.26], [1.07, 3.38, 40.99], [3.42, 5.03, 40.75], [1.76, 4.86, 40.48], [1.41, 2.38, 39.77], [1.07, 5.86, 39.28], [4.1, 5.54, 39.25], [1.75, 5.63, 37.73], [3.42, 5.31, 37.7], [3.76, 3.81, 37.2], [4.11, 6.32, 36.5], [1.07, 6.14, 36.23], [3.42, 2.8, 35.99], [1.76, 2.63, 35.72], [1.41, 5.14, 35.01], [1.04, 3.65, 34.54], [4.06, 3.37, 34.5], [1.66, 3.36, 32.96], [3.34, 3.0, 33.0], [3.56, 6.33, 32.7], [3.98, 3.93, 31.71], [0.96, 3.79, 31.45], [3.3, 5.53, 31.31], [1.67, 5.19, 30.82], [1.2, 2.77, 30.12], [0.86, 6.28, 29.65], [3.93, 6.1, 29.89], [1.7, 0.09, 47.21], [3.22, 19.68, 46.84], [3.85, 18.22, 46.74], [4.11, 0.82, 45.93], [1.1, 0.67, 45.76], [3.42, 17.25, 45.48], [1.75, 2.18, 45.24], [1.39, 19.65, 44.44], [1.07, 18.13, 44.03], [4.1, 17.78, 44.0], [1.75, 17.82, 42.48], [3.42, 17.5, 42.45], [3.76, 1.05, 41.96], [4.11, 18.51, 41.26], [1.07, 18.33, 40.99], [3.42, 0.05, 40.75], [1.76, 19.8, 40.48], [1.41, 17.33, 39.77], [1.07, 0.88, 39.28], [4.1, 0.56, 39.25], [1.75, 0.65, 37.73], [3.42, 0.32, 37.7], [3.76, 18.76, 37.2], [4.11, 1.33, 36.5], [1.07, 1.16, 36.23], [3.42, 17.75, 35.99], [1.76, 17.58, 35.72], [1.41, 0.15, 35.01], [1.05, 18.58, 34.55], [4.08, 18.24, 34.48], [1.7, 18.26, 33.02], [3.37, 17.87, 32.96], [3.57, 1.41, 32.76], [4.0, 18.89, 31.7], [1.0, 18.73, 31.55], [3.28, 0.55, 31.42], [1.6, 0.31, 31.06], [1.57, 17.74, 30.38], [0.79, 1.16, 29.74], [3.83, 1.13, 29.97], [1.7, 15.03, 47.21], [3.22, 14.69, 46.84], [3.85, 13.23, 46.74], [4.11, 15.77, 45.93], [1.1, 15.61, 45.76], [3.42, 12.26, 45.48], [1.75, 17.13, 45.24], [1.39, 14.67, 44.44], [1.07, 13.14, 44.03], [4.1, 12.8, 44.0], [1.75, 12.84, 42.48], [3.42, 12.52, 42.45], [3.76, 16.0, 41.96], [4.11, 13.52, 41.26], [1.07, 13.35, 40.99], [3.42, 14.99, 40.75], [1.76, 14.82, 40.48], [1.41, 12.34, 39.77], [1.07, 15.83, 39.28], [4.1, 15.5, 39.25], [1.75, 15.6, 37.73], [3.42, 15.27, 37.7], [3.76, 13.78, 37.2], [4.11, 16.28, 36.5], [1.07, 16.11, 36.23], [3.42, 12.77, 35.99], [1.76, 12.6, 35.72], [1.41, 15.1, 35.01], [1.12, 13.6, 34.49], [4.13, 13.29, 34.47], [1.84, 13.36, 32.9], [3.51, 12.98, 32.91], [3.68, 16.36, 32.47], [4.23, 13.91, 31.6], [1.22, 13.72, 31.32], [3.6, 15.48, 31.1], [1.99, 15.1, 30.61], [1.47, 12.59, 30.11], [1.31, 16.3, 29.51], [4.32, 16.1, 29.72]], "relaxed_positions_A": [[2.34, 5.43, 6.55], [4.69, 3.08, 7.59], [4.69, 19.81, 7.9], [2.34, 3.47, 7.61], [2.35, 1.42, 9.08], [2.35, 4.7, 9.58], [4.7, 0.04, 10.98], [4.69, 3.27, 11.04], [2.35, 19.91, 10.97], [2.35, 4.98, 12.62], [2.35, 1.66, 12.62], [0.0, 3.32, 14.28], [0.0, 0.0, 14.28], [2.35, 3.32, 14.28], [2.35, 1.66, 15.94], [2.35, 4.98, 15.94], [0.0, 0.0, 17.61], [0.0, 3.32, 17.61], [2.35, 0.0, 17.61], [2.35, 4.98, 19.27], [2.35, 1.66, 19.27], [0.0, 3.32, 20.93], [0.0, 0.0, 20.93], [2.35, 3.32, 20.93], [2.35, 1.66, 22.59], [2.35, 4.98, 22.59], [0.04, 0.03, 23.97], [0.06, 3.24, 23.95], [2.38, 19.88, 24.32], [3.09, 5.5, 26.25], [3.01, 1.59, 25.99], [0.72, 3.5, 26.82], [0.96, 0.4, 27.67], [3.04, 3.48, 27.17], [3.25, 3.45, 29.32], [2.34, 12.08, 6.55], [4.69, 9.73, 7.59], [4.69, 6.52, 7.9], [2.34, 10.11, 7.61], [2.35, 8.06, 9.08], [2.35, 11.34, 9.58], [4.7, 6.69, 10.98], [4.69, 9.92, 11.04], [2.35, 6.62, 10.97], [2.35, 11.63, 12.62], [2.35, 8.3, 12.62], [0.0, 9.96, 14.28], [0.0, 6.64, 14.28], [2.35, 9.96, 14.28], [2.35, 8.3, 15.94], [2.35, 11.63, 15.94], [0.0, 6.64, 17.61], [0.0, 9.96, 17.61], [2.35, 6.64, 17.61], [2.35, 11.63, 19.27], [2.35, 8.3, 19.27], [0.0, 9.96, 20.93], [0.0, 6.64, 20.93], [2.35, 9.96, 20.93], [2.35, 8.3, 22.59], [2.35, 11.63, 22.59], [0.08, 6.74, 24.02], [-0.01, 9.9, 24.08], [2.44, 6.78, 24.33], [1.95, 11.78, 26.28], [2.09, 8.66, 25.8], [3.26, 8.65, 29.01], [0.93, 6.63, 27.5], [1.81, 10.39, 28.12], [3.57, 12.97, 29.28], [2.34, 18.72, 6.55], [4.69, 16.37, 7.59], [4.69, 13.17, 7.9], [2.34, 16.76, 7.61], [2.35, 14.71, 9.08], [2.35, 17.98, 9.58], [4.7, 13.33, 10.98], [4.69, 16.56, 11.04], [2.35, 13.27, 10.97], [2.35, 18.27, 12.62], [2.35, 14.95, 12.62], [0.0, 16.61, 14.28], [0.0, 13.29, 14.28], [2.35, 16.61, 14.28], [2.35, 14.95, 15.94], [2.35, 18.27, 15.94], [0.0, 13.29, 17.61], [0.0, 16.61, 17.61], [2.35, 13.29, 17.61], [2.35, 18.27, 19.27], [2.35, 14.95, 19.27], [0.0, 16.61, 20.93], [0.0, 13.29, 20.93], [2.35, 16.61, 20.93], [2.35, 14.95, 22.59], [2.35, 18.27, 22.59], [4.54, 13.06, 24.11], [4.55, 16.8, 24.32], [2.17, 13.3, 24.17], [1.97, 18.21, 25.89], [1.98, 14.85, 25.8], [4.19, 16.11, 27.46], [4.38, 13.48, 26.82], [1.85, 16.63, 27.97], [3.1, 18.81, 29.09], [1.69, 10.05, 47.25], [3.21, 9.71, 46.88], [3.84, 8.25, 46.79], [4.1, 10.78, 45.98], [1.09, 10.63, 45.8], [3.41, 7.28, 45.52], [1.74, 12.14, 45.29], [1.38, 9.69, 44.48], [1.06, 8.16, 44.07], [4.09, 7.82, 44.05], [1.74, 7.86, 42.53], [3.41, 7.53, 42.5], [3.75, 11.02, 42.01], [4.1, 8.54, 41.31], [1.06, 8.37, 41.03], [3.41, 10.01, 40.79], [1.75, 9.84, 40.52], [1.4, 7.36, 39.82], [1.06, 10.85, 39.32], [4.09, 10.52, 39.29], [1.74, 10.61, 37.77], [3.41, 10.29, 37.74], [3.75, 8.79, 37.25], [4.1, 11.3, 36.55], [1.06, 11.12, 36.27], [3.41, 7.79, 36.03], [1.75, 7.61, 35.76], [1.4, 10.12, 35.06], [1.06, 8.62, 34.58], [4.1, 8.28, 34.56], [1.76, 8.29, 33.07], [3.41, 7.91, 33.04], [3.77, 11.41, 32.61], [4.13, 8.85, 31.81], [1.11, 8.76, 31.57], [3.52, 10.41, 31.34], [1.87, 10.15, 31.02], [1.45, 7.72, 30.34], [1.17, 10.89, 29.57], [4.21, 10.8, 29.88], [1.69, 5.07, 47.25], [3.21, 4.73, 46.88], [3.84, 3.27, 46.79], [4.1, 5.8, 45.98], [1.09, 5.65, 45.8], [3.41, 2.3, 45.52], [1.74, 7.16, 45.29], [1.38, 4.71, 44.48], [1.06, 3.18, 44.07], [4.09, 2.83, 44.05], [1.74, 2.87, 42.53], [3.41, 2.55, 42.5], [3.75, 6.03, 42.01], [4.1, 3.56, 41.31], [1.06, 3.38, 41.03], [3.41, 5.03, 40.79], [1.75, 4.85, 40.52], [1.4, 2.38, 39.82], [1.06, 5.86, 39.32], [4.09, 5.54, 39.29], [1.74, 5.63, 37.77], [3.41, 5.31, 37.74], [3.75, 3.81, 37.25], [4.1, 6.32, 36.55], [1.06, 6.14, 36.27], [3.41, 2.8, 36.03], [1.75, 2.63, 35.76], [1.4, 5.13, 35.06], [1.03, 3.64, 34.57], [4.06, 3.35, 34.54], [1.66, 3.35, 32.99], [3.33, 2.98, 33.03], [3.55, 6.33, 32.72], [3.97, 3.92, 31.74], [0.95, 3.78, 31.48], [3.29, 5.51, 31.34], [1.67, 5.18, 30.85], [1.2, 2.75, 30.16], [0.85, 6.29, 29.69], [3.92, 6.08, 29.93], [1.69, 0.09, 47.25], [3.21, 19.68, 46.88], [3.84, 18.22, 46.79], [4.1, 0.82, 45.98], [1.09, 0.67, 45.8], [3.41, 17.24, 45.52], [1.74, 2.18, 45.29], [1.38, 19.65, 44.48], [1.06, 18.12, 44.07], [4.09, 17.78, 44.05], [1.74, 17.82, 42.53], [3.41, 17.5, 42.5], [3.75, 1.05, 42.01], [4.1, 18.51, 41.31], [1.06, 18.33, 41.03], [3.41, 0.05, 40.79], [1.75, 19.8, 40.52], [1.4, 17.32, 39.82], [1.06, 0.88, 39.32], [4.09, 0.55, 39.29], [1.74, 0.65, 37.77], [3.41, 0.32, 37.74], [3.75, 18.76, 37.25], [4.1, 1.33, 36.55], [1.06, 1.16, 36.27], [3.41, 17.75, 36.03], [1.75, 17.58, 35.76], [1.4, 0.15, 35.06], [1.04, 18.58, 34.59], [4.07, 18.22, 34.52], [1.7, 18.26, 33.05], [3.36, 17.86, 32.99], [3.55, 1.4, 32.79], [4.0, 18.88, 31.74], [1.0, 18.72, 31.57], [3.28, 0.53, 31.44], [1.62, 0.28, 31.05], [1.6, 17.71, 30.44], [0.79, 1.14, 29.76], [3.83, 1.12, 30.0], [1.69, 15.03, 47.25], [3.21, 14.69, 46.88], [3.84, 13.23, 46.79], [4.1, 15.76, 45.98], [1.09, 15.61, 45.8], [3.41, 12.26, 45.52], [1.74, 17.13, 45.29], [1.38, 14.67, 44.48], [1.06, 13.14, 44.07], [4.09, 12.8, 44.05], [1.74, 12.84, 42.53], [3.41, 12.52, 42.5], [3.75, 16.0, 42.01], [4.1, 13.52, 41.31], [1.06, 13.35, 41.03], [3.41, 14.99, 40.79], [1.75, 14.82, 40.52], [1.4, 12.34, 39.82], [1.06, 15.83, 39.32], [4.09, 15.5, 39.29], [1.74, 15.6, 37.77], [3.41, 15.27, 37.74], [3.75, 13.77, 37.25], [4.1, 16.28, 36.55], [1.06, 16.11, 36.27], [3.41, 12.77, 36.03], [1.75, 12.59, 35.76], [1.4, 15.1, 35.06], [1.11, 13.6, 34.52], [4.13, 13.28, 34.52], [1.83, 13.36, 32.94], [3.5, 12.97, 32.95], [3.66, 16.34, 32.52], [4.23, 13.89, 31.64], [1.21, 13.71, 31.35], [3.6, 15.46, 31.13], [2.0, 15.08, 30.66], [1.46, 12.58, 30.15], [1.31, 16.29, 29.56], [4.34, 16.07, 29.76]], "largest_force_eV_per_A": 0.06}, "notes_on_the_results": {"known_limit": "An outer plane is only partly filled on Ca₃PN(110) (which keeps Ca of a plane of Ca₂). Such a face's bare levels may be far from a real surface's, and so may the line-up where the crystals hardly bond. The comparison with measurements didn't count these among its partly filled polar planes. The crystals have begun to react or mix, which the values include, where atoms have lost at least half of their shortest bonds to their own crystal and are bonded to the other: 2 Ca of Ca₃PN (from N to O).", "warnings": ["The interface has rearranged, moving an atom of Ca in Ca₃PN by 2.4 Å. The work includes that, and another search could end elsewhere."]}, "run_times": ["structure search with the learned potential PET-MAD and D3 (265 atoms): 979 s on 16 vCPUs (AMD EPYC).", "r²SCAN+rVV10 potentials and edges of a bulk crystal in our DFT code, 2 runs (5 to 10 atoms): 4 to 12 s each on 16 vCPUs (AMD EPYC).", "HSE06 band edges of a bulk crystal in our DFT code, 2 runs (5 to 10 atoms): 7 s each on 16 vCPUs (AMD EPYC).", "r²SCAN+rVV10 relaxation of a slab in our DFT code, 3 runs (105 to 265 atoms): 134 to 1,689 s each on 16 vCPUs (AMD EPYC, Intel Xeon).", "r²SCAN+rVV10 single point of a slab in our DFT code (265 atoms): 327 s on 60 vCPUs (AMD EPYC).", "r²SCAN+rVV10 single point of a slab in our DFT code, 2 runs (105 to 160 atoms): 188 to 444 s each on 16 vCPUs (Intel Xeon)."]}